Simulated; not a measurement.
{"series": "Selective deposition: each precursor on a layer of EtOH [ethanol] on bare Co(0001)", "what_changes": "the precursor", "about": "These values are gathered from the members' own records, and the series may have further members that aren't given here. A pair of members is compared in the methods that have both. The methods disagree on it if two put it in opposite orders, each by more than any stated margin, and it's otherwise too close to tell if one is within that margin. Signs are counted likewise. A percentage is null where the mean size is within the margin. Agreement between methods doesn't show that they're right.", "quantities": [{"quantity": "the whole precursor's adsorption energy on the full layer, in eV", "methods_and_checks": ["Plane-wave PAW DFT on slabs in the DFT code. Learned potentials proposed the structures, r²SCAN+rVV10 converged them, and any other method is a single point on those. Energies have no zero-point terms. Each member has the fastest of its searched reactions, by transition-state theory at 250 °C and 10 Pa, so the sort can change along the series. A product can fall back until its by-product leaves, or until a further step uses it up, which is assumed to take a second. An H atom that splits off an arriving molecule on a metal is assumed not to return. The layer is one packing in a small periodic cell, on an ideal slab, and a missing molecule repeats in every cell. A real layer has a range of gaps, and boundaries and dirt, and can spread aside to make room. A co-reactant can also change it, as by hydrolysing a silane's remaining ligands. So these numbers don't say whether a real film grows. No barrier in a layer has been checked against a measurement. Forty cases on layers were searched again, from another seed and with twice the effort. In r²SCAN+rVV10, 76 bound states moved by 0.06 eV on average (5% of the binding), and three were lower by 0.2 to 0.9 eV. 126 reactions' tops moved by 0.15 eV (13% of their mean distance from the gas's level): 12 were lower by 0.2 to 1.3 eV, and 14 higher by 0.2 to 1.0. So the fastest rate at 250 °C moved over a hundredfold on 17 of 75 faces. Both searches share their potentials and their rules for sites, and can miss the same path. These are calculated steps on ideal slabs, and no forecast of whether or where a film grows, even where the methods agree. A rule that we built on such steps called 22 of 50 published cases of selective deposition rightly (44%), where always saying “no selectivity” gets 25."], "members": [{"member": "Hf(NMe₂)₄ [tetrakis(dimethylamido)hafnium]", "r²SCAN+rVV10": -0.67, "rev-vdW-DF2": -0.58, "optB88-vdW": -0.86}, {"member": "HfCl₄ [hafnium tetrachloride]", "note": "It binds more strongly beyond a barrier to its entry.", "r²SCAN+rVV10": -0.38, "rev-vdW-DF2": -0.32, "optB88-vdW": -0.49}, {"member": "MoCl₅ [molybdenum pentachloride]", "note": "It binds more strongly beyond a barrier to its entry. It's held by a transfer of charge, with no bond, and so this depends on its coverage.", "r²SCAN+rVV10": -1.9, "rev-vdW-DF2": -1.49, "optB88-vdW": -1.74}, {"member": "MoO₂Cl₂ [dichlorodioxomolybdenum]", "note": "It binds more strongly beyond a barrier to its entry. It's held by a transfer of charge, with no bond, and so this depends on its coverage.", "r²SCAN+rVV10": -0.82, "rev-vdW-DF2": -0.69, "optB88-vdW": -0.87}, {"member": "Ru(EtCp)₂ [bis(ethylcyclopentadienyl)ruthenium]", "r²SCAN+rVV10": -0.64, "rev-vdW-DF2": -0.55, "optB88-vdW": -0.79}, {"member": "Ru(tmm)(CO)₃ [tricarbonyl(trimethylenemethane)ruthenium]", "r²SCAN+rVV10": -0.39, "rev-vdW-DF2": -0.3, "optB88-vdW": -0.48}], "agreement": {"margin": 0.1, "all methods": {"on_each_member's_sign": {"agree": 6, "disagree": 0}, "on_each_pair's_order": {"agree": 11, "disagree": 0, "too_close_to_tell": 4}}, "rev-vdW-DF2 against r²SCAN+rVV10": {"on_each_member's_sign": {"agree": 6, "disagree": 0}, "on_each_pair's_order": {"agree": 13, "disagree": 0, "too_close_to_tell": 2}, "mean_difference": 0.145, "mean_absolute_difference_as_percent_of_the_mean_size": 18.1, "mean_absolute_difference_in_changes_between_members_as_percent_of_their_mean_size": 21.0}, "optB88-vdW against r²SCAN+rVV10": {"on_each_member's_sign": {"agree": 6, "disagree": 0}, "on_each_pair's_order": {"agree": 11, "disagree": 0, "too_close_to_tell": 4}, "mean_difference": -0.0717, "mean_absolute_difference_as_percent_of_the_mean_size": 15.6, "mean_absolute_difference_in_changes_between_members_as_percent_of_their_mean_size": 23.2}}}, {"quantity": "the energy of the fastest reaction's top on the full layer, from the reactants, in eV", "methods_and_checks": ["Plane-wave PAW DFT on slabs in the DFT code. Learned potentials proposed the structures, r²SCAN+rVV10 converged them, and any other method is a single point on those. Energies have no zero-point terms. Each member has the fastest of its searched reactions, by transition-state theory at 250 °C and 10 Pa, so the sort can change along the series. A product can fall back until its by-product leaves, or until a further step uses it up, which is assumed to take a second. An H atom that splits off an arriving molecule on a metal is assumed not to return. The layer is one packing in a small periodic cell, on an ideal slab, and a missing molecule repeats in every cell. A real layer has a range of gaps, and boundaries and dirt, and can spread aside to make room. A co-reactant can also change it, as by hydrolysing a silane's remaining ligands. So these numbers don't say whether a real film grows. No barrier in a layer has been checked against a measurement. Forty cases on layers were searched again, from another seed and with twice the effort. In r²SCAN+rVV10, 76 bound states moved by 0.06 eV on average (5% of the binding), and three were lower by 0.2 to 0.9 eV. 126 reactions' tops moved by 0.15 eV (13% of their mean distance from the gas's level): 12 were lower by 0.2 to 1.3 eV, and 14 higher by 0.2 to 1.0. So the fastest rate at 250 °C moved over a hundredfold on 17 of 75 faces. Both searches share their potentials and their rules for sites, and can miss the same path. These are calculated steps on ideal slabs, and no forecast of whether or where a film grows, even where the methods agree. A rule that we built on such steps called 22 of 50 published cases of selective deposition rightly (44%), where always saying “no selectivity” gets 25."], "members": [{"member": "Hf(NMe₂)₄ [tetrakis(dimethylamido)hafnium]", "note": "Hf(NMe₂)₄ → C₈H₂₃HfN₄* + H*, by C–H scission. Somewhere on its path inhibitors have moved across the face, with no barrier calculated for that.", "r²SCAN+rVV10": 1.06, "rev-vdW-DF2": 1.28, "optB88-vdW": 0.97}, {"member": "HfCl₄ [hafnium tetrachloride]", "note": "HfCl₄ → HfCl₃* + Cl*. Its top is a constrained structure, and no saddle. Somewhere on its path inhibitors have moved across the face, with no barrier calculated for that.", "r²SCAN+rVV10": -0.05, "rev-vdW-DF2": 0.23, "optB88-vdW": 0.02}, {"member": "MoCl₅ [molybdenum pentachloride]", "note": "MoCl₅ → MoCl₅*, between the inhibitors. Its top is a constrained structure, and no saddle. Somewhere on its path inhibitors have moved across the face, with no barrier calculated for that.", "r²SCAN+rVV10": -1.51, "rev-vdW-DF2": -0.96, "optB88-vdW": -1.24}, {"member": "MoO₂Cl₂ [dichlorodioxomolybdenum]", "note": "[C₂H₅O]* + MoO₂Cl₂ → Cl* + [C₂H₅O]MoO₂Cl, where the inhibitor's group is in square brackets. Its top is a constrained structure, and no saddle.", "r²SCAN+rVV10": -0.42, "rev-vdW-DF2": -0.04, "optB88-vdW": -0.3}, {"member": "Ru(EtCp)₂ [bis(ethylcyclopentadienyl)ruthenium]", "note": "Ru(EtCp)₂ → C₁₄H₁₇Ru* + H*, by C–H scission. Its product has a RuC₁₄H₁₇ with no bond to the face or the layer. Whether that would stay wasn't calculated. Somewhere on its path inhibitors have moved across the face, with no barrier calculated for that.", "r²SCAN+rVV10": 1.86, "rev-vdW-DF2": 2.22, "optB88-vdW": 1.95}, {"member": "Ru(tmm)(CO)₃ [tricarbonyl(trimethylenemethane)ruthenium]", "note": "Ru(tmm)(CO)₃ → C₇H₅O₃Ru* + H*, by C–H scission. Somewhere on its path inhibitors have moved across the face, with no barrier calculated for that.", "r²SCAN+rVV10": 1.08, "rev-vdW-DF2": 1.35, "optB88-vdW": 1.29}], "agreement": {"margin": 0.1, "all methods": {"on_each_member's_sign": {"agree": 4, "disagree": 0, "too_close_to_tell": 2}, "on_each_pair's_order": {"agree": 14, "disagree": 0, "too_close_to_tell": 1}}, "rev-vdW-DF2 against r²SCAN+rVV10": {"on_each_member's_sign": {"agree": 4, "disagree": 0, "too_close_to_tell": 2}, "on_each_pair's_order": {"agree": 14, "disagree": 0, "too_close_to_tell": 1}, "mean_difference": 0.343, "mean_absolute_difference_as_percent_of_the_mean_size": 34.4, "mean_absolute_difference_in_changes_between_members_as_percent_of_their_mean_size": 9.2}, "optB88-vdW against r²SCAN+rVV10": {"on_each_member's_sign": {"agree": 5, "disagree": 0, "too_close_to_tell": 1}, "on_each_pair's_order": {"agree": 14, "disagree": 0, "too_close_to_tell": 1}, "mean_difference": 0.112, "mean_absolute_difference_as_percent_of_the_mean_size": 14.2, "mean_absolute_difference_in_changes_between_members_as_percent_of_their_mean_size": 10.0}}}, {"quantity": "the whole precursor's adsorption energy on the layer with one molecule missing, in eV", "methods_and_checks": ["Plane-wave PAW DFT on slabs in the DFT code. Learned potentials proposed the structures, r²SCAN+rVV10 converged them, and any other method is a single point on those. Energies have no zero-point terms. Each member has the fastest of its searched reactions, by transition-state theory at 250 °C and 10 Pa, so the sort can change along the series. A product can fall back until its by-product leaves, or until a further step uses it up, which is assumed to take a second. An H atom that splits off an arriving molecule on a metal is assumed not to return. The layer is one packing in a small periodic cell, on an ideal slab, and a missing molecule repeats in every cell. A real layer has a range of gaps, and boundaries and dirt, and can spread aside to make room. A co-reactant can also change it, as by hydrolysing a silane's remaining ligands. So these numbers don't say whether a real film grows. No barrier in a layer has been checked against a measurement. Forty cases on layers were searched again, from another seed and with twice the effort. In r²SCAN+rVV10, 76 bound states moved by 0.06 eV on average (5% of the binding), and three were lower by 0.2 to 0.9 eV. 126 reactions' tops moved by 0.15 eV (13% of their mean distance from the gas's level): 12 were lower by 0.2 to 1.3 eV, and 14 higher by 0.2 to 1.0. So the fastest rate at 250 °C moved over a hundredfold on 17 of 75 faces. Both searches share their potentials and their rules for sites, and can miss the same path. These are calculated steps on ideal slabs, and no forecast of whether or where a film grows, even where the methods agree. A rule that we built on such steps called 22 of 50 published cases of selective deposition rightly (44%), where always saying “no selectivity” gets 25."], "members": [{"member": "Hf(NMe₂)₄ [tetrakis(dimethylamido)hafnium]", "r²SCAN+rVV10": -0.66, "rev-vdW-DF2": -0.55, "optB88-vdW": -0.83}, {"member": "HfCl₄ [hafnium tetrachloride]", "note": "It binds more strongly beyond a barrier to its entry.", "r²SCAN+rVV10": -0.37, "rev-vdW-DF2": -0.29, "optB88-vdW": -0.45}, {"member": "MoCl₅ [molybdenum pentachloride]", "r²SCAN+rVV10": -3.85, "rev-vdW-DF2": -2.97, "optB88-vdW": -3.09}, {"member": "MoO₂Cl₂ [dichlorodioxomolybdenum]", "r²SCAN+rVV10": -2.49, "rev-vdW-DF2": -1.9, "optB88-vdW": -2.04}, {"member": "Ru(EtCp)₂ [bis(ethylcyclopentadienyl)ruthenium]", "r²SCAN+rVV10": -0.6, "rev-vdW-DF2": -0.47, "optB88-vdW": -0.77}, {"member": "Ru(tmm)(CO)₃ [tricarbonyl(trimethylenemethane)ruthenium]", "r²SCAN+rVV10": -0.52, "rev-vdW-DF2": -0.41, "optB88-vdW": -0.64}], "agreement": {"margin": 0.1, "all methods": {"on_each_member's_sign": {"agree": 6, "disagree": 0}, "on_each_pair's_order": {"agree": 13, "disagree": 0, "too_close_to_tell": 2}}, "rev-vdW-DF2 against r²SCAN+rVV10": {"on_each_member's_sign": {"agree": 6, "disagree": 0}, "on_each_pair's_order": {"agree": 13, "disagree": 0, "too_close_to_tell": 2}, "mean_difference": 0.317, "mean_absolute_difference_as_percent_of_the_mean_size": 22.4, "mean_absolute_difference_in_changes_between_members_as_percent_of_their_mean_size": 23.4}, "optB88-vdW against r²SCAN+rVV10": {"on_each_member's_sign": {"agree": 6, "disagree": 0}, "on_each_pair's_order": {"agree": 13, "disagree": 0, "too_close_to_tell": 2}, "mean_difference": 0.112, "mean_absolute_difference_as_percent_of_the_mean_size": 20.6, "mean_absolute_difference_in_changes_between_members_as_percent_of_their_mean_size": 28.0}}}, {"quantity": "the energy of the fastest reaction's top on the layer with one molecule missing, from the reactants, in eV", "methods_and_checks": ["Plane-wave PAW DFT on slabs in the DFT code. Learned potentials proposed the structures, r²SCAN+rVV10 converged them, and any other method is a single point on those. Energies have no zero-point terms. Each member has the fastest of its searched reactions, by transition-state theory at 250 °C and 10 Pa, so the sort can change along the series. A product can fall back until its by-product leaves, or until a further step uses it up, which is assumed to take a second. An H atom that splits off an arriving molecule on a metal is assumed not to return. The layer is one packing in a small periodic cell, on an ideal slab, and a missing molecule repeats in every cell. A real layer has a range of gaps, and boundaries and dirt, and can spread aside to make room. A co-reactant can also change it, as by hydrolysing a silane's remaining ligands. So these numbers don't say whether a real film grows. No barrier in a layer has been checked against a measurement. Forty cases on layers were searched again, from another seed and with twice the effort. In r²SCAN+rVV10, 76 bound states moved by 0.06 eV on average (5% of the binding), and three were lower by 0.2 to 0.9 eV. 126 reactions' tops moved by 0.15 eV (13% of their mean distance from the gas's level): 12 were lower by 0.2 to 1.3 eV, and 14 higher by 0.2 to 1.0. So the fastest rate at 250 °C moved over a hundredfold on 17 of 75 faces. Both searches share their potentials and their rules for sites, and can miss the same path. These are calculated steps on ideal slabs, and no forecast of whether or where a film grows, even where the methods agree. A rule that we built on such steps called 22 of 50 published cases of selective deposition rightly (44%), where always saying “no selectivity” gets 25."], "members": [{"member": "Hf(NMe₂)₄ [tetrakis(dimethylamido)hafnium]", "note": "Hf(NMe₂)₄ → C₈H₂₃HfN₄* + H*, by C–H scission.", "r²SCAN+rVV10": 0.61, "rev-vdW-DF2": 0.79, "optB88-vdW": 0.5}, {"member": "HfCl₄ [hafnium tetrachloride]", "note": "[C₂H₅O]* + HfCl₄ → Cl* + [C₂H₅O]HfCl₃, where the inhibitor's group is in square brackets, and the product has changes beyond this equation (with all the products on the surface, 1 more Cl parted from the Hf). Its top is a constrained structure, and no saddle. Somewhere on its path other bonds changed too, or an inhibitor was pushed up.", "r²SCAN+rVV10": -0.07, "rev-vdW-DF2": 0.1, "optB88-vdW": -0.08}, {"member": "MoCl₅ [molybdenum pentachloride]", "note": "[C₂H₅O]* + MoCl₅ → Cl* + [C₂H₅O]MoCl₄*, where the inhibitor's group is in square brackets. Its top is a constrained structure, and no saddle.", "r²SCAN+rVV10": -2.6, "rev-vdW-DF2": -1.79, "optB88-vdW": -1.87}, {"member": "MoO₂Cl₂ [dichlorodioxomolybdenum]", "note": "MoO₂Cl₂ → MoO₂Cl* + Cl*. It's taken to have no barrier, which DFT didn't test."}, {"member": "Ru(EtCp)₂ [bis(ethylcyclopentadienyl)ruthenium]", "note": "Ru(EtCp)₂ → C₁₄H₁₇Ru* + H*, by C–H scission.", "r²SCAN+rVV10": 0.82, "rev-vdW-DF2": 0.91, "optB88-vdW": 0.7}, {"member": "Ru(tmm)(CO)₃ [tricarbonyl(trimethylenemethane)ruthenium]", "note": "Ru(tmm)(CO)₃ → C₇H₅O₃Ru* + H*, by C–H scission. Its top is a constrained structure, and no saddle. Somewhere on its path inhibitors have moved across the face, with no barrier calculated for that.", "r²SCAN+rVV10": 0.55, "rev-vdW-DF2": 0.64, "optB88-vdW": 0.42}], "agreement": {"margin": 0.1, "all methods": {"on_each_member's_sign": {"agree": 4, "disagree": 0, "too_close_to_tell": 1}, "on_each_pair's_order": {"agree": 9, "disagree": 0, "too_close_to_tell": 1}}, "rev-vdW-DF2 against r²SCAN+rVV10": {"on_each_member's_sign": {"agree": 4, "disagree": 0, "too_close_to_tell": 1}, "on_each_pair's_order": {"agree": 9, "disagree": 0, "too_close_to_tell": 1}, "mean_difference": 0.268, "mean_absolute_difference_as_percent_of_the_mean_size": 28.8, "mean_absolute_difference_in_changes_between_members_as_percent_of_their_mean_size": 20.3}, "optB88-vdW against r²SCAN+rVV10": {"on_each_member's_sign": {"agree": 4, "disagree": 0, "too_close_to_tell": 1}, "on_each_pair's_order": {"agree": 9, "disagree": 0, "too_close_to_tell": 1}, "mean_difference": 0.072, "mean_absolute_difference_as_percent_of_the_mean_size": 23.7, "mean_absolute_difference_in_changes_between_members_as_percent_of_their_mean_size": 24.3}}}]}